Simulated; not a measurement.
{"formula": "Sr2Sc3Bi4", "space_group": "P2_1/c", "property": "magnetic ground state among collinear orders", "method": {"name": "r²SCAN+rVV10", "program": "dft", "known_error": "On metals with no moment on V to Ni or in an f shell in our tests, it told rightly whether a magnet has a net moment or is an antiferromagnet in 4 of 7, gave moments to 7 of 18 that have no magnetic order, and made weak magnets' moments several times too large. Its competing phases and elements may have used any of our builds. Put on one zero, their energies agreed within 0.13 meV per atom in nine of ten, but about one magnetic run in fifty ended in another state."}, "notes": ["The moments are spins alone, and a site's is that within a sphere whose radius is about 0.4 of its atom's shortest bond.", "A label such as Sc1 counts that element's sites, in the structure's order.", "The values with spin–orbit coupling rest on a further run, with no atom moved and the spins started along c. All the others leave it out.", "The polarisation is averaged over about 0.1 eV."], "caution": "Some of these results are doubtful; see the notes after them.", "values": {"magnetic_order": "ferromagnetic", "kind_of_order_is_decided_in_this_method": true, "net_moment_μB_per_formula_unit": 1.0, "magnetisation_T": 0.045, "site_moments_μB": {"Sc1": 0.27, "Sc2": 0.2}, "spin_polarisation_at_fermi_level_percent": 95, "with_spin_orbit": {"sizes_of_spin_moments_μB": {"Sc": 0.24}, "net_spin_moment_μB_per_formula_unit": 1.06}, "without_it_on_the_same_k_points": {"sizes_of_spin_moments_μB": {"Sc": 0.23}, "net_spin_moment_μB_per_formula_unit": 1.01}, "list_of_orders": [{"order": "parallel spins", "energy_meV_per_magnetic_atom": 0}, {"order": "spins opposed in none of the Sc1–Sc2 pairs at 3.63 Å, all of the Sc2–Sc2 pairs at 5.16 Å, none of the Sc1–Sc2 pairs at 5.77 Å and none of the Sc1–Sc1 pairs at 5.85 Å (0.2 μB on only 1/3 of the Sc)", "energy_meV_per_magnetic_atom": 8.0}, {"order": "spins opposed in none of the Sc1–Sc2 pairs at 3.63 Å, all at 5.77 Å and half of the Sc1–Sc1 pairs at 5.85 Å (0.2 μB on only 1/3 of the Sc)", "energy_meV_per_magnetic_atom": 8.6}]}, "structure": {"cell": {"a": 8.29, "b": 8.241, "c": 8.309, "beta": 113.39}, "sites": [["Sr", "4e", 0.3147, 0.1769, 0.453], ["Sc", "2a", 0, 0, 0], ["Sc", "4e", 0.2455, 0.6435, 0.2514], ["Bi", "4e", 0.0079, 0.6522, 0.8555], ["Bi", "4e", 0.3997, 0.5551, 0.6567]], "relaxed_in": "r²SCAN+rVV10", "starting_structure": "a guess, made by putting other elements into another crystal's structure, and relaxing or resizing it with learned potentials"}, "ground_state": {"method": "r²SCAN+rVV10", "program": "dft", "energy_above_hull_meV_per_atom": 0}, "notes_on_the_results": {"notes": ["By their coarse meshes of k-points, the list's energies can be several meV off.", "DFT often gives a metal weak moments that the real one lacks, so this one's may not be real.", "This is the lowest state found from nine collinear starts. The list's distances and energies, per Sc, are from rougher runs with fewer k-points, on the structure relaxed from parallel spins. With the full k-points, and relaxed only where that promised a gain, the best other state lies 8.2 meV per Sc higher. The list leaves out further states, from +11.1 up."]}}